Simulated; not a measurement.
{"series": "Thermal ALD from [CuI]3 and AlH3(N(CH3)3)", "what_changes": "the film or its face", "about": "These values are gathered from the members' own records, and the series may have further members that aren't given here. A pair of members is compared in the methods that have both. The methods disagree on it if two put it in opposite orders, each by more than any stated margin, and it's otherwise too close to tell if one is within that margin. Signs are counted likewise. A percentage is null where the mean size is within the margin. Agreement between methods doesn't show that they're right.", "quantities": [{"quantity": "the lowest temperature at which the film grows, limited or not, in K", "methods_and_checks": ["Our own mean-field simulations of thermal ALD on one face of the film, every 25 °C from 50 to 650 °C, with rate constants from plane-wave DFT: rev-vdW-DF2's structures and vibrations, and each functional's single points. Doses are 10 Pa of the precursor for 2 s and 100 Pa of each co-reactant for 10 s. optB88-vdW is close kin to rev-vdW-DF2, and RPBE has no dispersion, which can give a molecule a false barrier to landing. The model has only the film's own surface and buries free carbon only where a quantity says so, so it can miss the decomposition that ends a real window. It assumes that by-products never return, so that an uphill cycle can run, that a dose of Si or B limits itself, and that just one layer of a compound film can react in a cycle, and mixes freely. It also assumes that H and a co-reactant's own species don't crowd the precursor's, though in DFT's layers they do. Many windows rest on that, so a note gives rev-vdW-DF2's value with shared crowding where it differs. Each cycle has its own list of steps, whose choice can change a carbon-bearing precursor's growth hundreds of times, and decide whether there is any. A full layer can jam, since a step's products need their whole size in it, which can give a false lack of growth. Growth can be very sensitive to those sizes: making one residue 7% smaller cut one cycle's a hundredfold, and giving fragments that differ only in H their own sizes, in place of one, moved some onsets by over 200 K, in several functionals alike. Growth counts as the film's where it's near its composition, the precursor doesn't go on depositing with its residues, and no one foreign solid stays favoured, with over one atom a nm² of its foreign elements on the face, through all the doses (in unlimited growth, the precursor's) of the last cycle, or of most of the last ones where they swing. One usually is after some dose, so a real film may be impure. Growth doesn't count as self-limited where a longer dose of the precursor, or of a co-reactant with Al or Zn, was found to raise the deposit steeply, to several layers. All four functionals put every checked deposition from a halide, a carbonyl or RuO4 too far uphill, by about half of its enthalpy's mean size, so a lack of growth, or etching, may be false even where they agree. This model missed our pass mark against published processes (70% of each outcome right, and temperatures within 50 K, better than guessing their median and 75% in order). So did an earlier version, whose cases guided its changes. It ran at its own doses, on flat faces, and is fitted to no case, but wasn't built blind to any. Growth counted, self-limited or not, at any temperature that the paper tried, unless one foreign solid stayed favoured. The figures are rev-vdW-DF2's. Its new cases are too few for a pass. Of 6 processes that grew the metal, it grew it in 3, but all of those are just old cases with one more dose. In 6 that grew an oxide or a nitride, it grew no metal, but nothing else either. For 7 precursors, its temperatures of decomposition were a mean 219 K from the published ones (42% of the absolute temperature; +162 K with its sign), or 120 K (23%; +40 K) if their carbon can become graphite, against 85 K for guessing their median. Many of the published ones are only upper bounds, and one is disputed. On the old cases, which are no test of the changes, it grew the metal in 19 of the 24 that did (RPBE in 4, and rev-vdW-DF2 in 2 if every adsorbate crowds every other), and wrongly in 3 of the 11 that didn't. It was off by 78 K (16%; +58 K) in 18 lowest reported temperatures of growth, against 47 K for guessing, and by 267 K (50%; +255 K) in 8 of decomposition, or 126 K (24%; +37 K) with graphite, against 86 K. Temperatures outside 50 to 650 °C count as those ends, and without graphite 9 of the 15 precursors didn't decompose below 650 °C. Most of the processes that grew the metal burn the ligands of Ru, Rh or Ir, and none confirms the model's growth from a chloride, or of a silicide or an aluminide. The model also missed our pass mark on published processes for Co, Cu, Ni, Pt, W and four nitrides, with no silicide or aluminide among them. They were listed beforehand, but the model was then changed after runs on closely related cycles, and a few weren't calculated. In rev-vdW-DF2 it grew the metal in 13 of 15 that did (7 if every adsorbate crowds every other, and 4 in RPBE), though two of those were only a Cu precursor's own decomposition. The count stayed at 13 until more of nitrogen's steps were added, which made it 14, but that came after these results had been seen, so the gain is no test. It grew the metal in just 2 of 12 more that had been set aside as poorer tests. It grew a conducting nitride in 2 of 10 that did, and only from 450 °C. Of 28 that gave an oxide, another nitride or nothing, it wrongly grew the conductor in 11 (4 with that crowding), and nothing in 14. With O₂ or O₃ as the only co-reactant, all 12 processes of Co, Cu, Ni and W really gave oxides, but it gave the metal in 7. It was off by a mean 122 K (23% of the absolute temperature; +89 K with its sign) in 11 lowest reported temperatures of growth, most of all on the nitrides, against 79 K for guessing their median. In 11 temperatures of decomposition, many only bounds and none on Cu or Ni, it was off by 264 K (51%; +264 K), or 135 K (26%; +84 K) with graphite, against 66 K. Those figures count as 650 °C the 2 that didn't grow below that, and the 7 that didn't decompose (1 with graphite)."], "members": [{"member": "Cu(111)", "note": "None up to 923 K in rev-vdW-DF2, r²SCAN+rVV10, optB88-vdW and RPBE. With shared crowding, 673 K. For this halide the functionals may err downhill. rev-vdW-DF2's enthalpy of 1/4 [CuI]4(g) → Cu(s) + 1/2 I2(g) at 25 °C is 0.16 eV, 62% under ωB97M-V's 0.42 (which uses the metal's measured sublimation), and optB88-vdW's is near it. So their growth, above all by the precursor alone, may be false or begin too cold. AlI3 leaves as fast as its vapour pressure in the model allows at 50 °C in r²SCAN+rVV10; 50 to 100 °C in optB88-vdW. That rate is an upper bound, and the pressure can be several powers of ten off, so any etching, onset or end of growth there is unsure. In rev-vdW-DF2 CuI's dose is over 10,000 times its vapour pressure at 50 to 175 °C, so it would probably just condense there. The model doesn't let it, so any growth there may be false."}, {"member": "η₂-CuAl(001)", "note": "None up to 923 K in rev-vdW-DF2 and optB88-vdW. Perhaps lower in RPBE. For this halide the functionals may err downhill. rev-vdW-DF2's enthalpy of 1/4 [CuI]4(g) → Cu(s) + 1/2 I2(g) at 25 °C is 0.16 eV, 62% under ωB97M-V's 0.42 (which uses the metal's measured sublimation), and optB88-vdW's is near it. So their growth, above all by the precursor alone, may be false or begin too cold. Any metal from the precursor by itself grows at this compound face's rates, though it would soon cover the face, so such growth may be false. AlI3 leaves as fast as its vapour pressure in the model allows at 50 to 100 °C in optB88-vdW. That rate is an upper bound, and the pressure can be several powers of ten off, so any etching, onset or end of growth there is unsure. In rev-vdW-DF2 CuI's dose is over 10,000 times its vapour pressure at 50 to 175 °C, so it would probably just condense there. The model doesn't let it, so any growth there may be false. At 75 °C in rev-vdW-DF2 the cycles don't settle, but swing, and their mean is given. Such swings need the model's uniform layer, and may not be real. In rev-vdW-DF2 at 50 to 200 °C a dose converts or removes nearly all of the main solid in the one layer within reach, so with a deeper reach it might go on.", "RPBE": 323.0}, {"member": "θ-CuAl₂(001)", "note": "None up to 923 K in rev-vdW-DF2, optB88-vdW and RPBE. For this halide the functionals may err downhill. rev-vdW-DF2's enthalpy of 1/4 [CuI]4(g) → Cu(s) + 1/2 I2(g) at 25 °C is 0.16 eV, 62% under ωB97M-V's 0.42 (which uses the metal's measured sublimation), and optB88-vdW's is near it. So their growth, above all by the precursor alone, may be false or begin too cold. Any metal from the precursor by itself grows at this compound face's rates, though it would soon cover the face, so such growth may be false. AlI3 leaves as fast as its vapour pressure in the model allows at 50 °C in r²SCAN+rVV10; 50 to 100 °C in optB88-vdW. That rate is an upper bound, and the pressure can be several powers of ten off, so any etching, onset or end of growth there is unsure. In rev-vdW-DF2 CuI's dose is over 10,000 times its vapour pressure at 50 to 175 °C, so it would probably just condense there. The model doesn't let it, so any growth there may be false. In rev-vdW-DF2 at 50 to 300 °C a dose converts or removes nearly all of the main solid in the one layer within reach, so with a deeper reach it might go on. Near or below the simulated amounts of Cu* and I*, DFT's layers rebuild the face or react, so their saturation is unsure, and a real face may go on reacting.", "r²SCAN+rVV10": 748.0}, {"member": "θ-CuAl₂(101)", "note": "None up to 923 K in rev-vdW-DF2, r²SCAN+rVV10 and optB88-vdW. With shared crowding, 823 K. The cycles already deposit from 323 K in r²SCAN+rVV10 (solid CuI) and 348 K in optB88-vdW (solid CuI), and only the favouring of that solid keeps this from counting. How much of it would form wasn't calculated. For this halide the functionals may err downhill. rev-vdW-DF2's enthalpy of 1/4 [CuI]4(g) → Cu(s) + 1/2 I2(g) at 25 °C is 0.16 eV, 62% under ωB97M-V's 0.42 (which uses the metal's measured sublimation), and optB88-vdW's is near it. So their growth, above all by the precursor alone, may be false or begin too cold. Any metal from the precursor by itself grows at this compound face's rates, though it would soon cover the face, so such growth may be false. No calculated solid limits how fast AlHI2 can leave, so that volatility is assumed. AlI3 leaves as fast as its vapour pressure in the model allows at 50 °C in r²SCAN+rVV10; 50 to 100 °C in optB88-vdW. That rate is an upper bound, and the pressure can be several powers of ten off, so any etching, onset or end of growth there is unsure. In rev-vdW-DF2 CuI's dose is over 10,000 times its vapour pressure at 50 to 175 °C, so it would probably just condense there. The model doesn't let it, so any growth there may be false. In rev-vdW-DF2 at 50 to 175 °C a dose converts or removes nearly all of the main solid in the one layer within reach, so with a deeper reach it might go on. Near or below the simulated amounts of Cu* and I*, DFT's layers rebuild the face or react, so their saturation is unsure, and a real face may go on reacting.", "RPBE": 373.0}]}, {"quantity": "the lowest temperature at which the precursor by itself goes on depositing its metal, or a carbide, nitride, oxide or phosphide of it, in K", "methods_and_checks": ["Our own mean-field simulations of thermal ALD on one face of the film, every 25 °C from 50 to 650 °C, with rate constants from plane-wave DFT: rev-vdW-DF2's structures and vibrations, and each functional's single points. Doses are 10 Pa of the precursor for 2 s and 100 Pa of each co-reactant for 10 s. optB88-vdW is close kin to rev-vdW-DF2, and RPBE has no dispersion, which can give a molecule a false barrier to landing. The model has only the film's own surface and buries free carbon only where a quantity says so, so it can miss the decomposition that ends a real window. It assumes that by-products never return, so that an uphill cycle can run, that a dose of Si or B limits itself, and that just one layer of a compound film can react in a cycle, and mixes freely. It also assumes that H and a co-reactant's own species don't crowd the precursor's, though in DFT's layers they do. Many windows rest on that, so a note gives rev-vdW-DF2's value with shared crowding where it differs. Each cycle has its own list of steps, whose choice can change a carbon-bearing precursor's growth hundreds of times, and decide whether there is any. A full layer can jam, since a step's products need their whole size in it, which can give a false lack of growth. Growth can be very sensitive to those sizes: making one residue 7% smaller cut one cycle's a hundredfold, and giving fragments that differ only in H their own sizes, in place of one, moved some onsets by over 200 K, in several functionals alike. Growth counts as the film's where it's near its composition, the precursor doesn't go on depositing with its residues, and no one foreign solid stays favoured, with over one atom a nm² of its foreign elements on the face, through all the doses (in unlimited growth, the precursor's) of the last cycle, or of most of the last ones where they swing. One usually is after some dose, so a real film may be impure. Growth doesn't count as self-limited where a longer dose of the precursor, or of a co-reactant with Al or Zn, was found to raise the deposit steeply, to several layers. All four functionals put every checked deposition from a halide, a carbonyl or RuO4 too far uphill, by about half of its enthalpy's mean size, so a lack of growth, or etching, may be false even where they agree. This model missed our pass mark against published processes (70% of each outcome right, and temperatures within 50 K, better than guessing their median and 75% in order). So did an earlier version, whose cases guided its changes. It ran at its own doses, on flat faces, and is fitted to no case, but wasn't built blind to any. Growth counted, self-limited or not, at any temperature that the paper tried, unless one foreign solid stayed favoured. The figures are rev-vdW-DF2's. Its new cases are too few for a pass. Of 6 processes that grew the metal, it grew it in 3, but all of those are just old cases with one more dose. In 6 that grew an oxide or a nitride, it grew no metal, but nothing else either. For 7 precursors, its temperatures of decomposition were a mean 219 K from the published ones (42% of the absolute temperature; +162 K with its sign), or 120 K (23%; +40 K) if their carbon can become graphite, against 85 K for guessing their median. Many of the published ones are only upper bounds, and one is disputed. On the old cases, which are no test of the changes, it grew the metal in 19 of the 24 that did (RPBE in 4, and rev-vdW-DF2 in 2 if every adsorbate crowds every other), and wrongly in 3 of the 11 that didn't. It was off by 78 K (16%; +58 K) in 18 lowest reported temperatures of growth, against 47 K for guessing, and by 267 K (50%; +255 K) in 8 of decomposition, or 126 K (24%; +37 K) with graphite, against 86 K. Temperatures outside 50 to 650 °C count as those ends, and without graphite 9 of the 15 precursors didn't decompose below 650 °C. Most of the processes that grew the metal burn the ligands of Ru, Rh or Ir, and none confirms the model's growth from a chloride, or of a silicide or an aluminide. The model also missed our pass mark on published processes for Co, Cu, Ni, Pt, W and four nitrides, with no silicide or aluminide among them. They were listed beforehand, but the model was then changed after runs on closely related cycles, and a few weren't calculated. In rev-vdW-DF2 it grew the metal in 13 of 15 that did (7 if every adsorbate crowds every other, and 4 in RPBE), though two of those were only a Cu precursor's own decomposition. The count stayed at 13 until more of nitrogen's steps were added, which made it 14, but that came after these results had been seen, so the gain is no test. It grew the metal in just 2 of 12 more that had been set aside as poorer tests. It grew a conducting nitride in 2 of 10 that did, and only from 450 °C. Of 28 that gave an oxide, another nitride or nothing, it wrongly grew the conductor in 11 (4 with that crowding), and nothing in 14. With O₂ or O₃ as the only co-reactant, all 12 processes of Co, Cu, Ni and W really gave oxides, but it gave the metal in 7. It was off by a mean 122 K (23% of the absolute temperature; +89 K with its sign) in 11 lowest reported temperatures of growth, most of all on the nitrides, against 79 K for guessing their median. In 11 temperatures of decomposition, many only bounds and none on Cu or Ni, it was off by 264 K (51%; +264 K), or 135 K (26%; +84 K) with graphite, against 66 K. Those figures count as 650 °C the 2 that didn't grow below that, and the 7 that didn't decompose (1 with graphite)."], "members": [{"member": "Cu(111)", "note": "For this halide the functionals may err downhill. rev-vdW-DF2's enthalpy of 1/4 [CuI]4(g) → Cu(s) + 1/2 I2(g) at 25 °C is 0.16 eV, 62% under ωB97M-V's 0.42 (which uses the metal's measured sublimation), and optB88-vdW's is near it. So their growth, above all by the precursor alone, may be false or begin too cold. In rev-vdW-DF2 CuI's dose is over 10,000 times its vapour pressure at 50 to 175 °C, so it would probably just condense there. The model doesn't let it, so any growth there may be false.", "rev-vdW-DF2": 598.0, "r²SCAN+rVV10": 673.0, "optB88-vdW": 598.0, "RPBE": 548.0}, {"member": "η₂-CuAl(001)", "note": "For this halide the functionals may err downhill. rev-vdW-DF2's enthalpy of 1/4 [CuI]4(g) → Cu(s) + 1/2 I2(g) at 25 °C is 0.16 eV, 62% under ωB97M-V's 0.42 (which uses the metal's measured sublimation), and optB88-vdW's is near it. So their growth, above all by the precursor alone, may be false or begin too cold. Any metal from the precursor by itself grows at this compound face's rates, though it would soon cover the face, so such growth may be false. In rev-vdW-DF2 CuI's dose is over 10,000 times its vapour pressure at 50 to 175 °C, so it would probably just condense there. The model doesn't let it, so any growth there may be false.", "rev-vdW-DF2": 348.0, "r²SCAN+rVV10": 398.0, "optB88-vdW": 373.0, "RPBE": 498.0}, {"member": "θ-CuAl₂(001)", "note": "For this halide the functionals may err downhill. rev-vdW-DF2's enthalpy of 1/4 [CuI]4(g) → Cu(s) + 1/2 I2(g) at 25 °C is 0.16 eV, 62% under ωB97M-V's 0.42 (which uses the metal's measured sublimation), and optB88-vdW's is near it. So their growth, above all by the precursor alone, may be false or begin too cold. Any metal from the precursor by itself grows at this compound face's rates, though it would soon cover the face, so such growth may be false. In rev-vdW-DF2 CuI's dose is over 10,000 times its vapour pressure at 50 to 175 °C, so it would probably just condense there. The model doesn't let it, so any growth there may be false. Near or below the simulated amounts of Cu* and I*, DFT's layers rebuild the face or react, so their saturation is unsure, and a real face may go on reacting.", "rev-vdW-DF2": 398.0, "r²SCAN+rVV10": 498.0, "optB88-vdW": 398.0, "RPBE": 498.0}, {"member": "θ-CuAl₂(101)", "note": "Perhaps lower in rev-vdW-DF2 and r²SCAN+rVV10. For this halide the functionals may err downhill. rev-vdW-DF2's enthalpy of 1/4 [CuI]4(g) → Cu(s) + 1/2 I2(g) at 25 °C is 0.16 eV, 62% under ωB97M-V's 0.42 (which uses the metal's measured sublimation), and optB88-vdW's is near it. So their growth, above all by the precursor alone, may be false or begin too cold. Any metal from the precursor by itself grows at this compound face's rates, though it would soon cover the face, so such growth may be false. In rev-vdW-DF2 CuI's dose is over 10,000 times its vapour pressure at 50 to 175 °C, so it would probably just condense there. The model doesn't let it, so any growth there may be false. Near or below the simulated amounts of Cu* and I*, DFT's layers rebuild the face or react, so their saturation is unsure, and a real face may go on reacting.", "rev-vdW-DF2": 323.0, "r²SCAN+rVV10": 323.0, "optB88-vdW": 348.0, "RPBE": 498.0}], "agreement": {"margin": 25.0, "all methods but RPBE": {"on_each_member's_sign": {"agree": 4, "disagree": 0}, "on_each_pair's_order": {"agree": 4, "disagree": 0, "too_close_to_tell": 2}}, "all methods": {"on_each_member's_sign": {"agree": 4, "disagree": 0}, "on_each_pair's_order": {"agree": 3, "disagree": 0, "too_close_to_tell": 3}}, "r²SCAN+rVV10 against rev-vdW-DF2": {"on_each_member's_sign": {"agree": 4, "disagree": 0}, "on_each_pair's_order": {"agree": 5, "disagree": 0, "too_close_to_tell": 1}, "mean_difference": 56.2, "mean_absolute_difference_as_percent_of_the_mean_size": 13.5, "mean_absolute_difference_in_changes_between_members_as_percent_of_their_mean_size": 37.1}, "optB88-vdW against rev-vdW-DF2": {"on_each_member's_sign": {"agree": 4, "disagree": 0}, "on_each_pair's_order": {"agree": 4, "disagree": 0, "too_close_to_tell": 2}, "mean_difference": 12.5, "mean_absolute_difference_as_percent_of_the_mean_size": 3.0, "mean_absolute_difference_in_changes_between_members_as_percent_of_their_mean_size": 11.4}, "RPBE against rev-vdW-DF2": {"on_each_member's_sign": {"agree": 4, "disagree": 0}, "on_each_pair's_order": {"agree": 3, "disagree": 0, "too_close_to_tell": 3}, "mean_difference": 93.8, "mean_absolute_difference_as_percent_of_the_mean_size": 28.5, "mean_absolute_difference_in_changes_between_members_as_percent_of_their_mean_size": 82.9}}}, {"quantity": "the width of the film's window of self-limited growth up to 400 °C, in K (25 for each temperature in it)", "methods_and_checks": ["Our own mean-field simulations of thermal ALD on one face of the film, every 25 °C from 50 to 650 °C, with rate constants from plane-wave DFT: rev-vdW-DF2's structures and vibrations, and each functional's single points. Doses are 10 Pa of the precursor for 2 s and 100 Pa of each co-reactant for 10 s. optB88-vdW is close kin to rev-vdW-DF2, and RPBE has no dispersion, which can give a molecule a false barrier to landing. The model has only the film's own surface and buries free carbon only where a quantity says so, so it can miss the decomposition that ends a real window. It assumes that by-products never return, so that an uphill cycle can run, that a dose of Si or B limits itself, and that just one layer of a compound film can react in a cycle, and mixes freely. It also assumes that H and a co-reactant's own species don't crowd the precursor's, though in DFT's layers they do. Many windows rest on that, so a note gives rev-vdW-DF2's value with shared crowding where it differs. Each cycle has its own list of steps, whose choice can change a carbon-bearing precursor's growth hundreds of times, and decide whether there is any. A full layer can jam, since a step's products need their whole size in it, which can give a false lack of growth. Growth can be very sensitive to those sizes: making one residue 7% smaller cut one cycle's a hundredfold, and giving fragments that differ only in H their own sizes, in place of one, moved some onsets by over 200 K, in several functionals alike. Growth counts as the film's where it's near its composition, the precursor doesn't go on depositing with its residues, and no one foreign solid stays favoured, with over one atom a nm² of its foreign elements on the face, through all the doses (in unlimited growth, the precursor's) of the last cycle, or of most of the last ones where they swing. One usually is after some dose, so a real film may be impure. Growth doesn't count as self-limited where a longer dose of the precursor, or of a co-reactant with Al or Zn, was found to raise the deposit steeply, to several layers. All four functionals put every checked deposition from a halide, a carbonyl or RuO4 too far uphill, by about half of its enthalpy's mean size, so a lack of growth, or etching, may be false even where they agree. This model missed our pass mark against published processes (70% of each outcome right, and temperatures within 50 K, better than guessing their median and 75% in order). So did an earlier version, whose cases guided its changes. It ran at its own doses, on flat faces, and is fitted to no case, but wasn't built blind to any. Growth counted, self-limited or not, at any temperature that the paper tried, unless one foreign solid stayed favoured. The figures are rev-vdW-DF2's. Its new cases are too few for a pass. Of 6 processes that grew the metal, it grew it in 3, but all of those are just old cases with one more dose. In 6 that grew an oxide or a nitride, it grew no metal, but nothing else either. For 7 precursors, its temperatures of decomposition were a mean 219 K from the published ones (42% of the absolute temperature; +162 K with its sign), or 120 K (23%; +40 K) if their carbon can become graphite, against 85 K for guessing their median. Many of the published ones are only upper bounds, and one is disputed. On the old cases, which are no test of the changes, it grew the metal in 19 of the 24 that did (RPBE in 4, and rev-vdW-DF2 in 2 if every adsorbate crowds every other), and wrongly in 3 of the 11 that didn't. It was off by 78 K (16%; +58 K) in 18 lowest reported temperatures of growth, against 47 K for guessing, and by 267 K (50%; +255 K) in 8 of decomposition, or 126 K (24%; +37 K) with graphite, against 86 K. Temperatures outside 50 to 650 °C count as those ends, and without graphite 9 of the 15 precursors didn't decompose below 650 °C. Most of the processes that grew the metal burn the ligands of Ru, Rh or Ir, and none confirms the model's growth from a chloride, or of a silicide or an aluminide. The model also missed our pass mark on published processes for Co, Cu, Ni, Pt, W and four nitrides, with no silicide or aluminide among them. They were listed beforehand, but the model was then changed after runs on closely related cycles, and a few weren't calculated. In rev-vdW-DF2 it grew the metal in 13 of 15 that did (7 if every adsorbate crowds every other, and 4 in RPBE), though two of those were only a Cu precursor's own decomposition. The count stayed at 13 until more of nitrogen's steps were added, which made it 14, but that came after these results had been seen, so the gain is no test. It grew the metal in just 2 of 12 more that had been set aside as poorer tests. It grew a conducting nitride in 2 of 10 that did, and only from 450 °C. Of 28 that gave an oxide, another nitride or nothing, it wrongly grew the conductor in 11 (4 with that crowding), and nothing in 14. With O₂ or O₃ as the only co-reactant, all 12 processes of Co, Cu, Ni and W really gave oxides, but it gave the metal in 7. It was off by a mean 122 K (23% of the absolute temperature; +89 K with its sign) in 11 lowest reported temperatures of growth, most of all on the nitrides, against 79 K for guessing their median. In 11 temperatures of decomposition, many only bounds and none on Cu or Ni, it was off by 264 K (51%; +264 K), or 135 K (26%; +84 K) with graphite, against 66 K. Those figures count as 650 °C the 2 that didn't grow below that, and the 7 that didn't decompose (1 with graphite)."], "members": [{"member": "Cu(111)", "note": "For this halide the functionals may err downhill. rev-vdW-DF2's enthalpy of 1/4 [CuI]4(g) → Cu(s) + 1/2 I2(g) at 25 °C is 0.16 eV, 62% under ωB97M-V's 0.42 (which uses the metal's measured sublimation), and optB88-vdW's is near it. So their growth, above all by the precursor alone, may be false or begin too cold. AlI3 leaves as fast as its vapour pressure in the model allows at 50 °C in r²SCAN+rVV10; 50 to 100 °C in optB88-vdW. That rate is an upper bound, and the pressure can be several powers of ten off, so any etching, onset or end of growth there is unsure. In rev-vdW-DF2 CuI's dose is over 10,000 times its vapour pressure at 50 to 175 °C, so it would probably just condense there. The model doesn't let it, so any growth there may be false.", "rev-vdW-DF2": 0.0, "r²SCAN+rVV10": 0.0, "optB88-vdW": 0.0, "RPBE": 0.0}, {"member": "η₂-CuAl(001)", "note": "For this halide the functionals may err downhill. rev-vdW-DF2's enthalpy of 1/4 [CuI]4(g) → Cu(s) + 1/2 I2(g) at 25 °C is 0.16 eV, 62% under ωB97M-V's 0.42 (which uses the metal's measured sublimation), and optB88-vdW's is near it. So their growth, above all by the precursor alone, may be false or begin too cold. Any metal from the precursor by itself grows at this compound face's rates, though it would soon cover the face, so such growth may be false. AlI3 leaves as fast as its vapour pressure in the model allows at 50 to 100 °C in optB88-vdW. That rate is an upper bound, and the pressure can be several powers of ten off, so any etching, onset or end of growth there is unsure. In rev-vdW-DF2 CuI's dose is over 10,000 times its vapour pressure at 50 to 175 °C, so it would probably just condense there. The model doesn't let it, so any growth there may be false. At 75 °C in rev-vdW-DF2 the cycles don't settle, but swing, and their mean is given. Such swings need the model's uniform layer, and may not be real. In rev-vdW-DF2 at 50 to 200 °C a dose converts or removes nearly all of the main solid in the one layer within reach, so with a deeper reach it might go on.", "rev-vdW-DF2": 0.0, "r²SCAN+rVV10": 0.0, "optB88-vdW": 0.0, "RPBE": 0.0}, {"member": "θ-CuAl₂(001)", "note": "For this halide the functionals may err downhill. rev-vdW-DF2's enthalpy of 1/4 [CuI]4(g) → Cu(s) + 1/2 I2(g) at 25 °C is 0.16 eV, 62% under ωB97M-V's 0.42 (which uses the metal's measured sublimation), and optB88-vdW's is near it. So their growth, above all by the precursor alone, may be false or begin too cold. Any metal from the precursor by itself grows at this compound face's rates, though it would soon cover the face, so such growth may be false. AlI3 leaves as fast as its vapour pressure in the model allows at 50 °C in r²SCAN+rVV10; 50 to 100 °C in optB88-vdW. That rate is an upper bound, and the pressure can be several powers of ten off, so any etching, onset or end of growth there is unsure. In rev-vdW-DF2 CuI's dose is over 10,000 times its vapour pressure at 50 to 175 °C, so it would probably just condense there. The model doesn't let it, so any growth there may be false. In rev-vdW-DF2 at 50 to 300 °C a dose converts or removes nearly all of the main solid in the one layer within reach, so with a deeper reach it might go on. Near or below the simulated amounts of Cu* and I*, DFT's layers rebuild the face or react, so their saturation is unsure, and a real face may go on reacting.", "rev-vdW-DF2": 0.0, "r²SCAN+rVV10": 0.0, "optB88-vdW": 0.0, "RPBE": 0.0}, {"member": "θ-CuAl₂(101)", "note": "For this halide the functionals may err downhill. rev-vdW-DF2's enthalpy of 1/4 [CuI]4(g) → Cu(s) + 1/2 I2(g) at 25 °C is 0.16 eV, 62% under ωB97M-V's 0.42 (which uses the metal's measured sublimation), and optB88-vdW's is near it. So their growth, above all by the precursor alone, may be false or begin too cold. Any metal from the precursor by itself grows at this compound face's rates, though it would soon cover the face, so such growth may be false. No calculated solid limits how fast AlHI2 can leave, so that volatility is assumed. AlI3 leaves as fast as its vapour pressure in the model allows at 50 °C in r²SCAN+rVV10; 50 to 100 °C in optB88-vdW. That rate is an upper bound, and the pressure can be several powers of ten off, so any etching, onset or end of growth there is unsure. In rev-vdW-DF2 CuI's dose is over 10,000 times its vapour pressure at 50 to 175 °C, so it would probably just condense there. The model doesn't let it, so any growth there may be false. In rev-vdW-DF2 at 50 to 175 °C a dose converts or removes nearly all of the main solid in the one layer within reach, so with a deeper reach it might go on. Near or below the simulated amounts of Cu* and I*, DFT's layers rebuild the face or react, so their saturation is unsure, and a real face may go on reacting.", "rev-vdW-DF2": 0.0, "r²SCAN+rVV10": 0.0, "optB88-vdW": 0.0, "RPBE": 0.0}], "agreement": {"margin": 25.0, "all methods but RPBE": {"on_each_member's_sign": {"agree": 0, "disagree": 0, "too_close_to_tell": 4}, "on_each_pair's_order": {"agree": 0, "disagree": 0, "too_close_to_tell": 6}}, "all methods": {"on_each_member's_sign": {"agree": 0, "disagree": 0, "too_close_to_tell": 4}, "on_each_pair's_order": {"agree": 0, "disagree": 0, "too_close_to_tell": 6}}, "r²SCAN+rVV10 against rev-vdW-DF2": {"on_each_member's_sign": {"agree": 0, "disagree": 0, "too_close_to_tell": 4}, "on_each_pair's_order": {"agree": 0, "disagree": 0, "too_close_to_tell": 6}, "mean_difference": 0.0, "mean_absolute_difference_as_percent_of_the_mean_size": null, "mean_absolute_difference_in_changes_between_members_as_percent_of_their_mean_size": null}, "optB88-vdW against rev-vdW-DF2": {"on_each_member's_sign": {"agree": 0, "disagree": 0, "too_close_to_tell": 4}, "on_each_pair's_order": {"agree": 0, "disagree": 0, "too_close_to_tell": 6}, "mean_difference": 0.0, "mean_absolute_difference_as_percent_of_the_mean_size": null, "mean_absolute_difference_in_changes_between_members_as_percent_of_their_mean_size": null}, "RPBE against rev-vdW-DF2": {"on_each_member's_sign": {"agree": 0, "disagree": 0, "too_close_to_tell": 4}, "on_each_pair's_order": {"agree": 0, "disagree": 0, "too_close_to_tell": 6}, "mean_difference": 0.0, "mean_absolute_difference_as_percent_of_the_mean_size": null, "mean_absolute_difference_in_changes_between_members_as_percent_of_their_mean_size": null}}}]}